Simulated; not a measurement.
{"series": "4 layers of BN, stacked as Ab Bc Ca Ab", "what_changes": "the vertical field", "about": "These values are gathered from the members' own records, and the series may have further members that aren't given here. A pair of members is compared in the methods that have both. The methods disagree on it if two put it in opposite orders, each by more than any stated margin, and it's otherwise too close to tell if one is within that margin. Signs are counted likewise. A percentage is null where the mean size is within the margin. Agreement between methods doesn't show that they're right.", "quantities": [{"quantity": "the gap in the stack, in eV", "methods_and_checks": ["Plane-wave PAW DFT in VASP, for free-standing layers with static nuclei, each in its method's own structure. Any values in HSE06 or the RPA are instead single points on the r²SCAN+rVV10 structures. Each layer's type of structure is assumed, and it may never have been made in that form. A stacking's letters are its planes' sites from the bottom, with capitals for the anions and a space between layers. A step is the electrostatic potential in the vacuum above less that below. The response to a field wasn't checked against measurements. The atoms are held."], "members": [{"member": "−2 V/nm", "LDA": 3.351}, {"member": "−1 V/nm", "r²SCAN+rVV10": 4.419, "rev-vdW-DF2": 3.765, "LDA": 3.636}, {"member": "−0.4 V/nm", "r²SCAN+rVV10": 4.581, "rev-vdW-DF2": 3.929, "LDA": 3.795}, {"member": "0 V/nm", "r²SCAN+rVV10": 4.681, "rev-vdW-DF2": 4.03, "LDA": 3.893, "HSE06": 5.425}, {"member": "+0.4 V/nm", "r²SCAN+rVV10": 4.773, "rev-vdW-DF2": 4.123, "LDA": 3.985}, {"member": "+1 V/nm", "r²SCAN+rVV10": 4.877, "rev-vdW-DF2": 4.247, "LDA": 4.108}, {"member": "+2 V/nm", "LDA": 4.046}], "agreement": {"margin": 0.003, "all methods": {"on_each_member's_sign": {"agree": 5, "disagree": 0}, "on_each_pair's_order": {"agree": 10, "disagree": 0}}, "r²SCAN+rVV10 against LDA": {"on_each_member's_sign": {"agree": 5, "disagree": 0}, "on_each_pair's_order": {"agree": 10, "disagree": 0}, "mean_difference": 0.783, "mean_absolute_difference_as_percent_of_the_mean_size": 20.2, "mean_absolute_difference_in_changes_between_members_as_percent_of_their_mean_size": 3.8}, "rev-vdW-DF2 against LDA": {"on_each_member's_sign": {"agree": 5, "disagree": 0}, "on_each_pair's_order": {"agree": 10, "disagree": 0}, "mean_difference": 0.135, "mean_absolute_difference_as_percent_of_the_mean_size": 3.5, "mean_absolute_difference_in_changes_between_members_as_percent_of_their_mean_size": 2.1}}}]}